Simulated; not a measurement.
{"formula": "BaAl2(P2O7)2", "space_group": "P-1", "property": "phonon spectrum", "method": {"name": "harmonic phonons by finite displacements in r²SCAN", "program": "The DFT code for the forces and phonopy 4.13 for the interpolation, with our own scripts for the force constants and sums", "known_error": "In our tests of r²SCAN on insulators without moments, the highest optical frequency at Γ, without any longitudinal shift, was typically 1.3% from the measured one (91 crystals) and the entropy at 298 K 1.2% (62), with nine in ten within about 6 and 4%, but one soft polar mode was 30% too low."}, "notes": ["The force constants are from frozen waves at 8 distinct wavevectors, on a superlattice that is at least 12 Å across.", "The LO–TO splitting is from Born charges and ε∞ found by perturbation theory with r²SCAN.", "The optical frequencies at Γ are without the shift of the longitudinal modes.", "The sums over the modes are given whether or not the crystal survives to each temperature, and leave out anharmonicity and thermal expansion.", "An instability between the calculated wavevectors could be missed, as could a weak one to a uniform strain.", "The Debye temperature is that of a Debye spectrum with the same mean frequency, and can lie far from the usual one, which rests on the sound waves.", "The dispersion's lines are in the reciprocal axes of the conventional cell, and run from Γ up to the wave that doubles the primitive cell. A point with * is interpolated, which is least sure for the lowest branches, and can make a real mode imaginary. At ζ = 0 the longitudinal modes have their shift for that direction.", "Wavevectors q are in the reciprocal axes of the conventional cell.", "The remaining notes are on the crystal's structure and ground state.", "The gap in r²SCAN is typically 20 to 30% too narrow, by our tests."], "structure": {"cell": {"a": 6.041, "b": 6.088, "c": 7.778, "alpha": 96.59, "beta": 102.3, "gamma": 104.67}, "sites": [["Ba", "1a", 0, 0, 0], ["Al", "2i", 0.3775, 0.6907, 0.2293], ["P", "2i", 0.1808, 0.4648, 0.8073], ["P", "2i", 0.4881, 0.2444, 0.3372], ["O", "2i", 0.0747, 0.6762, 0.2627], ["O", "2i", 0.2259, 0.6382, 0.9772], ["O", "2i", 0.2464, 0.6144, 0.6593], ["O", "2i", 0.3238, 0.3692, 0.2371], ["O", "2i", 0.3328, 0.3001, 0.8288], ["O", "2i", 0.4293, 0.0077, 0.2225], ["O", "2i", 0.4789, 0.2409, 0.5271]], "relaxed_in": "r²SCAN", "starting_structure": "a guess, made by putting other elements into another crystal's structure, and relaxing or resizing it with learned potentials"}, "values": {"has_imaginary_modes": false, "highest_frequency_cm-1": 1314, "optical_frequencies_at_gamma_cm-1": [63, 113, 121, 135, 138, 165, 198, 199, 200, 218, 226, 248, 258, 265, 288, 294, 306, 310, 328, 340, 353, 362, 362, 371, 394, 400, 421, 437, 448, 453, 460, 466, 512, 539, 544, 550, 567, 574, 585, 593, 610, 629, 643, 650, 777, 792, 935, 936, 1026, 1029, 1053, 1067, 1094, 1102, 1128, 1131, 1150, 1171, 1216, 1263], "highest_longitudinal_frequency_at_gamma_cm-1": 1314, "frequencies_at_zone_boundary_cm-1": {"q = (1/2, 1/2, 0)": [36, 84, 96, 99, 121, 144, 154, 177, 179, 190, 207, 211, 222, 238, 238, 255, 275, 286, 290, 302, 323, 337, 342, 344, 379, 387, 388, 399, 399, 417, 426, 441, 442, 453, 457, 506, 515, 526, 530, 579, 586, 605, 606, 615, 629, 663, 664, 798, 798, 950, 954, 1028, 1031, 1064, 1069, 1088, 1095, 1116, 1129, 1188, 1191, 1248, 1257], "q = (1/2, 1/2, 1/2)": [37, 88, 98, 98, 117, 119, 152, 180, 188, 208, 209, 212, 224, 241, 248, 252, 268, 281, 282, 295, 303, 334, 351, 364, 368, 380, 390, 397, 403, 427, 428, 442, 442, 458, 480, 506, 517, 531, 544, 553, 573, 607, 613, 624, 637, 654, 660, 787, 810, 945, 952, 1026, 1030, 1054, 1076, 1090, 1093, 1110, 1137, 1170, 1190, 1259, 1263], "q = (0, 1/2, 0)": [43, 88, 99, 110, 116, 137, 170, 175, 188, 196, 199, 218, 220, 227, 231, 251, 260, 265, 298, 300, 324, 332, 335, 358, 364, 373, 383, 393, 399, 413, 438, 443, 446, 455, 473, 513, 516, 538, 545, 565, 585, 586, 604, 624, 634, 652, 681, 781, 791, 947, 951, 1033, 1035, 1053, 1081, 1093, 1101, 1135, 1138, 1148, 1217, 1245, 1248], "q = (0, 1/2, 1/2)": [44, 95, 104, 110, 137, 144, 163, 166, 177, 189, 192, 198, 214, 238, 244, 253, 265, 267, 291, 301, 309, 328, 362, 362, 369, 371, 378, 398, 408, 421, 425, 434, 456, 471, 472, 500, 514, 533, 545, 565, 584, 610, 615, 625, 625, 641, 677, 788, 789, 941, 953, 1025, 1038, 1054, 1074, 1107, 1114, 1128, 1136, 1155, 1173, 1246, 1276], "q = (1/2, 0, 1/2)": [48, 86, 92, 120, 144, 151, 156, 164, 175, 192, 202, 214, 215, 223, 247, 249, 266, 285, 291, 307, 308, 325, 340, 344, 357, 365, 380, 395, 406, 428, 429, 441, 455, 476, 478, 506, 522, 529, 544, 571, 592, 604, 613, 623, 625, 651, 658, 780, 800, 936, 980, 1024, 1033, 1064, 1074, 1098, 1104, 1111, 1139, 1165, 1191, 1216, 1288], "q = (0, 0, 1/2)": [50, 72, 75, 101, 111, 125, 126, 147, 158, 175, 177, 202, 209, 216, 240, 252, 271, 278, 302, 310, 318, 345, 348, 355, 369, 370, 379, 391, 419, 424, 444, 447, 456, 462, 467, 518, 529, 545, 548, 574, 574, 607, 609, 623, 629, 634, 641, 787, 793, 939, 941, 1025, 1026, 1065, 1066, 1105, 1115, 1119, 1131, 1155, 1188, 1223, 1314], "q = (1/2, 0, 0)": [51, 90, 104, 115, 116, 136, 159, 172, 182, 191, 197, 216, 218, 220, 245, 260, 268, 283, 288, 301, 327, 338, 340, 345, 352, 373, 387, 392, 393, 404, 429, 438, 446, 459, 471, 514, 526, 535, 540, 568, 594, 605, 611, 620, 621, 660, 666, 782, 796, 948, 969, 1027, 1034, 1065, 1081, 1098, 1101, 1117, 1130, 1148, 1210, 1225, 1274]}, "dispersion_cm-1": {"(ζ, 0, 0)": {"ζ = 0": [0, 0, 0, 70, 113, 121, 138, 145, 165, 198, 199, 201, 219, 226, 249, 258, 266, 290, 294, 306, 310, 329, 340, 353, 362, 363, 373, 394, 402, 434, 440, 448, 460, 466, 467, 520, 539, 544, 550, 574, 585, 587, 599, 629, 634, 644, 650, 789, 792, 935, 969, 1027, 1029, 1063, 1067, 1094, 1102, 1131, 1146, 1150, 1216, 1223, 1265], "ζ = 1/4*": [49, 58, 73, 99, 111, 137, 152, 164, 172, 180, 196, 203, 211, 233, 246, 253, 269, 288, 296, 303, 322, 327, 341, 352, 355, 364, 382, 386, 399, 429, 436, 447, 450, 458, 472, 520, 529, 537, 545, 570, 588, 595, 605, 621, 631, 655, 658, 784, 795, 941, 969, 1027, 1031, 1064, 1074, 1096, 1102, 1124, 1140, 1147, 1213, 1224, 1270], "ζ = 1/2": [51, 90, 104, 115, 116, 136, 159, 172, 182, 191, 197, 216, 218, 220, 245, 260, 268, 283, 288, 301, 327, 338, 340, 345, 352, 373, 387, 392, 393, 404, 429, 438, 446, 459, 471, 514, 526, 535, 540, 568, 594, 605, 611, 620, 621, 660, 666, 782, 796, 948, 969, 1027, 1034, 1065, 1081, 1098, 1101, 1117, 1130, 1148, 1210, 1225, 1274]}, "(0, ζ, 0)": {"ζ = 0": [0, 0, 0, 63, 121, 126, 138, 139, 165, 198, 199, 200, 218, 226, 248, 258, 266, 289, 294, 306, 313, 328, 340, 353, 362, 364, 386, 394, 407, 422, 444, 448, 460, 466, 470, 514, 544, 545, 550, 574, 576, 585, 603, 629, 630, 650, 653, 777, 792, 935, 953, 1027, 1029, 1055, 1067, 1102, 1127, 1131, 1149, 1150, 1216, 1217, 1263], "ζ = 1/4*": [43, 56, 69, 95, 124, 128, 143, 167, 176, 190, 200, 206, 214, 231, 245, 255, 258, 281, 298, 301, 321, 335, 341, 351, 358, 365, 379, 393, 405, 431, 434, 445, 455, 460, 477, 505, 535, 541, 546, 568, 580, 586, 604, 623, 634, 648, 672, 779, 791, 941, 953, 1030, 1031, 1055, 1069, 1101, 1114, 1132, 1144, 1149, 1215, 1229, 1259], "ζ = 1/2": [43, 88, 99, 110, 116, 137, 170, 175, 188, 196, 199, 218, 220, 227, 231, 251, 260, 265, 298, 300, 324, 332, 335, 358, 364, 373, 383, 393, 399, 413, 438, 443, 446, 455, 473, 513, 516, 538, 545, 565, 585, 586, 604, 624, 634, 652, 681, 781, 791, 947, 951, 1033, 1035, 1053, 1081, 1093, 1101, 1135, 1138, 1148, 1217, 1245, 1248]}, "(0, 0, ζ)": {"ζ = 0": [0, 0, 0, 65, 113, 121, 138, 141, 165, 198, 199, 200, 219, 226, 248, 258, 265, 288, 294, 306, 310, 328, 340, 353, 362, 364, 371, 394, 417, 434, 444, 448, 460, 466, 493, 518, 544, 549, 550, 574, 574, 585, 596, 613, 629, 643, 650, 786, 792, 935, 945, 1027, 1029, 1063, 1067, 1102, 1105, 1131, 1131, 1150, 1202, 1216, 1314], "ζ = 1/4*": [40, 46, 56, 81, 109, 122, 134, 139, 169, 186, 193, 201, 206, 227, 240, 258, 266, 284, 298, 307, 314, 336, 347, 357, 360, 368, 372, 396, 418, 430, 442, 448, 457, 465, 484, 513, 538, 545, 550, 574, 575, 597, 604, 616, 628, 640, 646, 786, 792, 936, 943, 1026, 1028, 1064, 1067, 1104, 1109, 1126, 1132, 1152, 1194, 1221, 1314], "ζ = 1/2": [50, 72, 75, 101, 111, 125, 126, 147, 158, 175, 177, 202, 209, 216, 240, 252, 271, 278, 302, 310, 318, 345, 348, 355, 369, 370, 379, 391, 419, 424, 444, 447, 456, 462, 467, 518, 529, 545, 548, 574, 574, 607, 609, 623, 629, 634, 641, 787, 793, 939, 941, 1025, 1026, 1065, 1066, 1105, 1115, 1119, 1131, 1155, 1188, 1223, 1314]}}, "density_of_states": {"bin_width_cm-1": 100, "percent_of_modes": [5, 13, 13, 14, 11, 10, 9, 3, 0, 3, 8, 8, 4, 0]}, "mean_frequency_cm-1": 535, "mean_frequency_by_element_cm-1": {"Ba": 92, "Al": 413, "P": 661, "O": 549}, "debye_temperature_of_the_mean_frequency_K": 1027, "widest_gap_cm-1": 123, "branch_groups": [{"branches": 47, "range_cm-1": [0, 681], "kinetic_energy_percent": {"O": 66, "P": 15, "Al": 13}}, {"branches": 2, "range_cm-1": [777, 810], "kinetic_energy_percent": {"O": 51, "P": 47}}, {"branches": 2, "range_cm-1": [933, 1007], "kinetic_energy_percent": {"O": 75, "P": 25}}, {"branches": 2, "range_cm-1": [1024, 1038], "kinetic_energy_percent": {"O": 91}}, {"branches": 10, "range_cm-1": [1052, 1314], "kinetic_energy_percent": {"O": 65, "P": 34}}], "zero_point_energy_meV_per_atom": 99.6, "vibrational_free_energy_meV_per_atom": {"50 K": 99, "100 K": 98, "200 K": 92, "298 K": 80, "600 K": 15, "1000 K": -123}, "vibrational_entropy_J_per_K_mol_atoms": {"50 K": 0.9, "100 K": 3.2, "200 K": 8.9, "298 K": 14.2, "600 K": 27.1, "1000 K": 38.5}, "isochoric_heat_capacity_J_per_K_mol_atoms": {"50 K": 1.8, "100 K": 5.3, "200 K": 11.4, "298 K": 15.4, "600 K": 21.1, "1000 K": 23.3}, "isochoric_specific_heat_at_298_K_J_per_g_K": 0.598, "mean_on_site_force_constant_N_per_m": {"Ba": 93, "Al": 307, "P": 1064, "O": 393}, "rms_displacement_along_one_axis_at_298_K_Å": {"Ba": 0.109, "Al": 0.064, "P": 0.062, "O": 0.082}, "rms_displacement_along_one_axis_at_0_K_Å": {"Ba": 0.041, "Al": 0.043, "P": 0.038, "O": 0.055}, "rms_displacement_by_axis_at_298_K_Å": {"Ba": {"a": 0.123, "b": 0.08, "c": 0.135}, "Al": {"a": 0.064, "b": 0.062, "c": 0.067}, "P": {"a": 0.063, "b": 0.062, "c": 0.062}, "O": {"a": 0.083, "b": 0.082, "c": 0.082}}}, "ground_state": {"method": "r²SCAN", "program": "dft", "energy_above_hull_meV_per_atom": 0, "magnetic_order": "none"}, "notes_on_the_results": {"notes": ["The zone's boundary is listed only where a wave doubles the cell. The softest mode there has 90% of its kinetic energy on Ba. Ba moves furthest."]}, "run_times": {"this_property": ["r²SCAN single point, 67 runs (21 atoms, 48 k-points): 31 to 52 s each on 4 vCPUs (Intel Xeon), summing to 46 min.", "r²SCAN single point, 231 runs (42 atoms, 24 k-points): 7 to 39 s each on 16 vCPUs, summing to 67 min.", "r²SCAN DFPT permittivity and Born charges with their ground state (21 atoms, 45 k-points, further k-points of its own for the field's response): 25 s on 16 vCPUs (Intel Xeon).", "phonopy, phonon spectrum and thermal properties from given force constants (21 atoms): 31 s on 4 vCPUs (Intel Xeon).", "phonopy, phonon density of states from given force constants (21 atoms): 10 s on 4 vCPUs (Intel Xeon).", "phonopy, phonon dispersion from given force constants (21 atoms): 2 s on 4 vCPUs (Intel Xeon).", "Together these used 21 vCPU-hours."]}}